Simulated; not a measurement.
{"property": "segregation of a dopant, solute or vacancy to a planar fault", "host": "CdTe", "host_structure": "zinc-blende", "fault": "coherent twin boundary on (1 1 1)", "guest": "Be on a site of Cd, neutral", "series": ["Guests on sites of Cd at the coherent twin boundary on (1 1 1) in zinc-blende CdTe"], "definition": "A segregation energy is that of the cell with the guest at a site, less that with it at the reference, 9.0 Å from the fault's middle. A negative one means that the fault binds the guest. The twin is a rotated one, which keeps the crystal's polarity. The record is for this charge alone, which needn't be the stable one.", "method": "r²SCAN, with plane waves and PAW, in a fixed periodic cell of 240 sites, in which the faults lie 19 Å apart and the guest 16.1 Å from its images. The learned potential PET-MAD, which knows no charge, relaxed 20 starts, with the guest or its neighbours pushed off each site. r²SCAN relaxed every atom, from each ideal site, shaken and without symmetry. The plane waves faded out smoothly about a cutoff of 390 eV, with Gaussian smearing of 0.01 eV, and energies are taken to zero width. The k-mesh was 2×2×1, shifted off Γ. The DFT code's search for lower electronic states ran on each final structure, and included magnetic ones. HSE06 and PBEsol repeated the main sites as single points on r²SCAN's structures, at 300 and 300 eV. The structures were scaled by 0.990 for PBEsol, which brings the pure host to that functional's own volume. There is no spin–orbit coupling, and no vibration or temperature. Neighbours are listed out to 3.46 Å, or to 1.22 times the nearest one's distance if that is more.", "known_errors": "No segregation energy has been checked against a measurement. Wider or longer cells moved ten guests' energies by 0.003 eV (3%) on average, and at most by 0.019. A search with about three times the starts, and harder shakes, changed one of 32 cases drawn at random by over 0.01 eV: an interstitial H, by 0.08. None of those guests had a lone pair.", "segregation_energy_on_the_site_nearest_the_fault's_middle_eV": {"r2SCAN": 0.02, "HSE06": 0.019, "PBEsol": 0.019}, "agreement": "The methods agree on the sign. They span 0.001, or 5% of their mean size.", "lowest_site_near_the_fault": {"height_ang": 2.37, "segregation_energy_eV": {"r2SCAN": -0.002, "HSE06": -0.003, "PBEsol": -0.005}}, "sites": [{"height_ang": -1.42, "segregation_energy_eV": {"r2SCAN": 0.02, "HSE06": 0.019, "PBEsol": 0.019}, "r2SCAN": {"without_the_guest": {"stacking": "hexagonal", "neighbours_ang": "4 Te at 2.842", "bader_charge_e": 0.62}, "neighbours_ang": "3 Te at 2.521, 1 Te at 2.529", "move_off_the_site_ang": 0.0, "bader_charge_e": 1.56, "gap_on_a_mesh_that_misses_the_band_edges_eV": 1.78}}, {"height_ang": 2.37, "segregation_energy_eV": {"r2SCAN": -0.002, "HSE06": -0.003, "PBEsol": -0.005}, "r2SCAN": {"without_the_guest": {"stacking": "cubic", "neighbours_ang": "4 Te at 2.840", "bader_charge_e": 0.62}, "neighbours_ang": "1 Te at 2.513, 3 Te at 2.521", "move_off_the_site_ang": 0.0, "bader_charge_e": 1.56, "gap_on_a_mesh_that_misses_the_band_edges_eV": 1.77}}, {"height_ang": -5.21, "segregation_energy_eV": {"r2SCAN": 0.002}, "r2SCAN": {"without_the_guest": {"stacking": "cubic", "neighbours_ang": "4 Te at 2.840", "bader_charge_e": 0.62}, "neighbours_ang": "1 Te at 2.515, 3 Te at 2.522", "move_off_the_site_ang": 0.01, "bader_charge_e": 1.56, "gap_on_a_mesh_that_misses_the_band_edges_eV": 1.78}}, {"height_ang": 6.16, "segregation_energy_eV": {"r2SCAN": 0.0}, "r2SCAN": {"without_the_guest": {"stacking": "cubic", "neighbours_ang": "4 Te at 2.840", "bader_charge_e": 0.62}, "neighbours_ang": "1 Te at 2.514, 3 Te at 2.521", "move_off_the_site_ang": 0.01, "bader_charge_e": 1.56, "gap_on_a_mesh_that_misses_the_band_edges_eV": 1.78}}, {"height_ang": -9.0, "role": "the reference", "stands_at_eV": 0.0, "r2SCAN": {"without_the_guest": {"stacking": "cubic", "neighbours_ang": "4 Te at 2.840", "bader_charge_e": 0.62}, "neighbours_ang": "1 Te at 2.514, 3 Te at 2.522", "move_off_the_site_ang": 0.0, "bader_charge_e": 1.56, "gap_on_a_mesh_that_misses_the_band_edges_eV": 1.78}}], "change_in_the_fault's_energy_for_each_percent_of_those_sites_mJ_per_m2": {"about": "It's an estimate for dilute guests spread at random, with no segregation. One part sums the energies on the 3 atomic planes of Cd nearest the fault, and is uncertain by about 0.1, from the reference alone. The other is from the fault's own stress, as each per cent changes the lattice by −0.144%, taken as alike along all axes.", "r2SCAN": 0.1, "its_parts": {"from_the_sites": 0.2, "from_the_lattice": -0.1}}, "relaxation_volume_at_the_reference_from_the_cell's_pressure_r2SCAN_ang3": -30.5, "clean_fault_r2SCAN": {"energy_mJ_per_m2": 4.6, "expansion_along_the_normal_ang": 0.01, "volume_for_each_site_ang3": 35.27}, "perfect_crystal_r2SCAN": {"space_group": "F-43m (216)", "unstrained_cell_to_which_the_indices_refer": {"a_ang": 6.558, "b_ang": 6.558, "c_ang": 6.558, "alpha": 90.0, "beta": 90.0, "gamma": 90.0}, "bulk_modulus_at_fixed_shape_and_sites_GPa": 40, "unstrained_gap_eV": 1.17}, "structures_r2SCAN": {"about": "The atoms are those nearest the guest, in Å from it, with z along the fault's normal.", "cell_ang": [[13.911, -8.031, 0.0], [0.0, 16.063, 0.0], [0.0, 0.0, 37.88]], "at_a_height_of_-1.42_ang": ["Be 0.000 0.000 0.000", "Te 2.060 1.189 -0.836", "Te -0.001 -2.379 -0.836", "Te -2.060 1.189 -0.836", "Te 0.001 -0.001 2.529", "Cd 2.263 1.308 -3.689", "Cd -0.001 -2.614 -3.689", "Cd -2.265 1.307 -3.689", "Cd -2.261 1.305 3.705", "Cd 2.262 1.305 3.705", "Cd 4.533 -0.010 -0.001", "Cd 2.258 3.932 -0.001", "Cd -2.276 -3.921 -0.001", "Cd 0.001 -2.613 3.705", "Cd 2.275 -3.921 -0.001", "Cd -4.534 -0.010 -0.001", "Cd -2.259 3.932 -0.001"], "at_the_reference": ["Be 0.000 0.000 0.000", "Te -0.002 0.001 2.514", "Te 2.059 1.190 -0.837", "Te -0.001 -2.379 -0.837", "Te -2.061 1.190 -0.837", "Cd 2.262 -1.306 3.685", "Cd -0.002 2.615 3.686", "Cd -2.266 -1.306 3.686", "Cd -0.001 -2.611 -3.691", "Cd 2.261 1.306 -3.691", "Cd -2.263 1.307 -3.691", "Cd 4.534 -0.003 -0.008", "Cd 2.265 3.929 -0.007", "Cd 2.268 -3.927 -0.008", "Cd -2.271 -3.927 -0.008", "Cd -4.536 -0.002 -0.009", "Cd -2.268 3.929 -0.008"]}, "run_times": ["r²SCAN relaxation of the perfect crystal, in the DFT code (2 atoms): 9 s on 8 vCPUs (AMD EPYC).", "r²SCAN relaxation of a fault, with single points of it and of the perfect crystal, in the DFT code (20 atoms): 92 s on 16 vCPUs (AMD EPYC).", "a search of a guest's sites and forms on the learned potential PET-MAD (240 atoms): 86 s on 16 vCPUs (Intel Xeon).", "r²SCAN runs of the wide cell without a guest, in the DFT code, 2 runs (240 atoms): 166 to 356 s each on 16 vCPUs (AMD EPYC, Intel Xeon).", "r²SCAN relaxation and single point of a guest at one site, in the DFT code, 5 runs (240 atoms): 37 to 38 s each on one H100.", "HSE06 single points on r²SCAN's structures, in the DFT code (240 atoms): 166 s on one H100.", "PBEsol search for the perfect crystal's volume, in the DFT code (2 atoms): 4 s on 8 vCPUs (AMD EPYC).", "PBEsol single points on r²SCAN's structures, in the DFT code, 3 runs (240 atoms): 327 to 830 s each on 16 vCPUs (AMD EPYC, AMD EPYC 9755)."]}